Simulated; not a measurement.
{"formula": "GeNb2O6", "space_group": "R3m", "property": "effective masses", "method": {"name": "r²SCAN without spin–orbit coupling or phonons, as the bare bands' conductivity masses, averaged over each edge's carriers at 300 K", "program": "The DFT code and BoltzTraP2 26.3.1"}, "notes": ["A carrier's mass is the harmonic mean over directions.", "The distance to the next band is the least at one k-point, among the states within 0.1 eV of the edge.", "Values are capped at 50 mₑ. A heavier mass is only rough, and the interpolation's noise can make it far too light.", "Coordinates of k are in the reciprocal axes of the conventional cell.", "The remaining notes are on the crystal's structure and ground state.", "The gap in r²SCAN is typically 20 to 30% too narrow, by our tests."], "caution": "Some of these results are doubtful; see the notes after them.", "structure": {"cell": {"a": 10.513, "c": 11.497}, "sites": [["Ge", "3a", 0, 0, 0], ["Ge", "3a", 0, 0, 0.2375], ["Ge", "3a", 0, 0, 0.5761], ["Nb", "18c", 0.0156, 0.3389, 0.1217], ["O", "9b", 0.0839, 0.9161, 0.1143], ["O", "9b", 0.155, 0.845, 0.7712], ["O", "9b", 0.1826, 0.8174, 0.4978], ["O", "9b", 0.2366, 0.7634, 0.1602], ["O", "18c", 0.0503, 0.3803, 0.9675]], "relaxed_in": "r²SCAN", "starting_structure": "a guess, made by putting other elements into another crystal's structure, and relaxing or resizing it with learned potentials"}, "values": {"electron_mass_mₑ": 3.5, "electron_masses_by_direction_mₑ": {"in the ab plane": 2.3, "along c": "over 50"}, "electron_density_of_states_mass_mₑ": 12, "effective_density_of_conduction_states_at_300_K_per_cm3": 1e+21, "conduction_bottom_at": "near k = (0.33, 0.33, 0)", "distance_to_the_next_conduction_band_eV": 0.42, "hole_mass_mₑ": 7.3, "hole_masses_by_direction_mₑ": {"in the ab plane": 10, "along c": 4.8}, "hole_density_of_states_mass_mₑ": 16, "effective_density_of_valence_states_at_300_K_per_cm3": 1.6e+21, "valence_top_at": "near k = (0.33, 0.34, 0.45)", "distance_to_the_next_valence_band_eV": 0.25}, "ground_state": {"method": "r²SCAN", "program": "dft", "energy_above_hull_meV_per_atom": 75, "magnetic_order": "none"}, "notes_on_the_results": {"notes": ["The conduction band comes within 0.02 eV of its bottom at a point near k = (0.33, 0.34, 0.45) too.", "Electrons, whose edge lies at a point near k = (0.33, 0.33, 0): 2.33 mₑ in the ab plane and 370 along c, with a harmonic mean of 3.49. Their band comes within 0.02 eV of that edge at a point near k = (0.33, 0.34, 0.45), where the gap counts as direct. Their density-of-states mass, with all bands and valleys, is 11.7 mₑ. At the edge's own wavevector, the next band lies 0.51 eV higher. Among the states within 0.1 eV of the edge, that vertical distance falls to about 0.42 eV.", "The remaining notes are on the crystal's structure and ground state.", "Another structure of this formula, one built by analogy with a form of SnNb₂O₆, in space group Cc, lies 57 meV per atom below the crystal."], "on_the_method": {"known_error": "We have no test on bands as narrow as its electrons' and holes', whose masses depend strongly on the functional, and whose real carriers often hop as small polarons."}}, "run_times": {"this_property": ["r²SCAN single point with band energies, 5 runs (27 atoms, 32 k-points): from 13 s (bands at 26 k-points) to 84 s (bands at 320 k-points) on 16 vCPUs (AMD EPYC), summing to 4.0 min.", "r²SCAN single point with band energies (27 atoms, 32 k-points, bands at 1 k-point): 21 s on 4 vCPUs (AMD EPYC).", "BoltzTraP2, band interpolation and Boltzmann transport (27 atoms, 4 bands, 184 irreducible k-points): 3 s on 4 vCPUs (AMD EPYC).", "Together these used 66 vCPU-minutes."]}}